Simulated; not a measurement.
{"formula": "Sc3RuIn3Sn2", "space_group": "P-62m", "property": "Bader charges", "method": {"name": "r²SCAN, with Bader's analysis of the density", "program": "our DFT code", "known_error": "In our tests on over 100 crystals, our DFT code's and VASP's mean charges of an element differed by 0.01 e in the median, and by about 0.3 e at most, in perchlorates, where our DFT code's match a calculation with all the electrons."}, "notes": ["A Bader charge is not an oxidation state: in a salt it's usually smaller, and in an alloy it also counts how the atoms share the space.", "Our own script averages the atoms' charges, and gives any maximum of the density on a bond between two like atoms of a non-metal or metalloid to those atoms.", "Electrons between the atoms, as in an electride, count as an atom's unless the density has a maximum there.", "The values leave out spin–orbit coupling."], "structure": {"cell": {"a": 7.382, "c": 4.229}, "sites": [["Sc", "3f", 0.3809, 0, 0], ["Ru", "1a", 0, 0, 0], ["In", "3g", 0.7611, 0, 0.5], ["Sn", "2d", "1/3", "2/3", 0.5]], "relaxed_in": "r²SCAN", "starting_structure": "a guess, made by putting other elements into a known structure and scaling its cell"}, "values": {"mean_charges_e": {"Sc": 1.51, "Ru": -1.45, "In": -0.06, "Sn": -1.44}, "mean_basin_volumes_Å3": {"Sc": 13.2, "Ru": 23.8, "In": 22.7, "Sn": 34.2}}, "ground_state": {"method": "r²SCAN", "program": "our DFT code", "energy_above_hull_meV_per_atom": 43, "magnetic_order": "none"}, "run_times": {"this_property": ["Our DFT code, r²SCAN single point with Bader charges (9 atoms, 588 k-points): 35 s on 4 vCPUs (AMD EPYC)."]}}